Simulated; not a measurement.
{"series": "Vacancies, alone or with a guest, diffusing along the Σ5 (310)[001] symmetric tilt boundary of IrAl (CsCl type)", "what_changes": "the moving element", "about": "These values are gathered from the members' own records, and the series may have further members that aren't given here. A pair of members is compared in the methods that have both. The methods disagree on it if two put it in opposite orders, each by more than any stated margin, and it's otherwise too close to tell if one is within that margin. Signs are counted likewise. A percentage is null where the mean size is within the margin. Agreement between methods doesn't show that they're right.", "quantities": [{"quantity": "migration barrier in the easiest direction, in eV", "methods_and_checks": [{"for": ["Mg in place of Al, with one Al vacancy", "the Al vacancy", "Si in place of Al, with one Al vacancy", "P in place of Al, with one Al vacancy", "S in place of Al, with one Al vacancy", "S in place of Ir, with one Ir vacancy", "Cl in place of Al, with one Al vacancy", "Cl in place of Ir, with one Ir vacancy", "Ti in place of Al, with one Al vacancy", "Ni in place of Al, with one Al vacancy", "Cu in place of Al, with one Al vacancy", "Zn in place of Al, with one Al vacancy", "Ge in place of Al, with one Al vacancy", "Zr in place of Al, with one Al vacancy", "Nb in place of Al, with one Al vacancy", "Mo in place of Al, with one Al vacancy", "Ru in place of Al, with one Al vacancy", "Ag in place of Al, with one Al vacancy", "Sn in place of Al, with one Al vacancy", "Ta in place of Al, with one Al vacancy", "W in place of Al, with one Al vacancy", "the Ir vacancy"], "about": "r²SCAN forms and saddles in the DFT code, from a learned potential's search, with the other methods as single points on those structures, scaled to their own lattices. They're at 0 K, with one defect in a small periodic cell. Each migration barrier counts from the lowest state in its own cell, so a boundary that binds the mover can have a higher one than the crystal and still carry more. A migration barrier leaves out the cost of forming the defect. Antisites weren't sought beside a guest, while one of the host's own defects stands for any small group that was found with that atom less or more. Too few measurements could be compared to pass or fail our migration barriers in conducting compounds. The mean error of r²SCAN was 1.56 eV for 3 loosely measured activation energies of guests in films of TiN (205% of their size, with all of ours too high). Such measurements disagree widely, and a film may have open gaps between its grains."}, {"for": ["Cr in place of Al, with one Al vacancy", "Mn in place of Al, with one Al vacancy", "Co in place of Al, with one Al vacancy"], "about": "r²SCAN forms and saddles in the DFT code, from a learned potential's search, with the other methods as single points on those structures, scaled to their own lattices. They're at 0 K, with one defect in a small periodic cell. Each migration barrier counts from the lowest state in its own cell, so a boundary that binds the mover can have a higher one than the crystal and still carry more. A migration barrier leaves out the cost of forming the defect. Antisites weren't sought beside a guest, while one of the host's own defects stands for any small group that was found with that atom less or more. Too few measurements could be compared to pass or fail our migration barriers in conducting compounds. The mean error of r²SCAN was 1.56 eV for 3 loosely measured activation energies of guests in films of TiN (205% of their size, with all of ours too high). Such measurements disagree widely, and a film may have open gaps between its grains."}], "members": [{"member": "Mg in place of Al, with one Al vacancy", "r²SCAN": 1.68, "PBEsol": 1.67, "RPBE": 1.56}, {"member": "the Al vacancy", "PBEsol": 1.01}, {"member": "Si in place of Al, with one Al vacancy", "r²SCAN": 1.3, "RPBE": 1.14}, {"member": "P in place of Al, with one Al vacancy", "RPBE": 1.4}, {"member": "S in place of Al, with one Al vacancy", "r²SCAN": 1.89, "PBEsol": 1.85}, {"member": "S in place of Ir, with one Ir vacancy", "note": "At the boundary a lone Ir vacancy's lowest route passes through antisites in r²SCAN. Those weren't sought systematically beside the guest, so the guest's barrier may be too high, and its values don't compare with that vacancy's. In the perfect crystal a lone Ir vacancy's lowest route passes through antisites in r²SCAN. Those weren't sought systematically beside the guest, so the guest's barrier may be too high, and its values don't compare with that vacancy's.", "r²SCAN": 2.57, "PBEsol": 2.36, "RPBE": 2.23}, {"member": "Cl in place of Al, with one Al vacancy", "r²SCAN": 2.12, "PBEsol": 2.14, "RPBE": 1.81}, {"member": "Cl in place of Ir, with one Ir vacancy", "note": "At the boundary a lone Ir vacancy's lowest route passes through antisites in r²SCAN. Those weren't sought systematically beside the guest, so the guest's barrier may be too high, and its values don't compare with that vacancy's. In the perfect crystal a lone Ir vacancy's lowest route passes through antisites in r²SCAN. Those weren't sought systematically beside the guest, so the guest's barrier may be too high, and its values don't compare with that vacancy's.", "r²SCAN": 3.08, "PBEsol": 2.6, "RPBE": 2.68}, {"member": "Ti in place of Al, with one Al vacancy", "r²SCAN": 2.3, "PBEsol": 2.19, "RPBE": 2.02}, {"member": "Cr in place of Al, with one Al vacancy", "r²SCAN": 1.34, "RPBE": 1.21}, {"member": "Mn in place of Al, with one Al vacancy", "PBEsol": 1.13, "RPBE": 1.1}, {"member": "Co in place of Al, with one Al vacancy", "r²SCAN": 1.34, "RPBE": 1.24}, {"member": "Ni in place of Al, with one Al vacancy", "RPBE": 1.41}, {"member": "Cu in place of Al, with one Al vacancy", "r²SCAN": 1.39, "PBEsol": 1.37}, {"member": "Zn in place of Al, with one Al vacancy", "r²SCAN": 1.09, "RPBE": 0.93}, {"member": "Ge in place of Al, with one Al vacancy", "r²SCAN": 1.28, "PBEsol": 1.23, "RPBE": 1.11}, {"member": "Zr in place of Al, with one Al vacancy", "r²SCAN": 3.44, "PBEsol": 3.3, "RPBE": 3.02}, {"member": "Nb in place of Al, with one Al vacancy", "r²SCAN": 2.86, "RPBE": 2.55}, {"member": "Mo in place of Al, with one Al vacancy", "note": "For Mo in place of Al, with one Al vacancy, at the boundary: the final single point at its highest point along [001] is magnetic, which lowers it by 0.06 eV in r²SCAN, and it wasn't relaxed in that state.", "PBEsol": 2.14}, {"member": "Ru in place of Al, with one Al vacancy", "note": "For Ru in place of Al, with one Al vacancy, at the boundary: the final single point at its lowest form is magnetic, which lowers it by 0.10 eV in r²SCAN, and it wasn't relaxed in that state. For Ru in place of Al, with one Al vacancy, at the boundary: the final single point at its highest point along [001] is magnetic, which lowers it by 0.09 eV in r²SCAN, and it wasn't relaxed in that state.", "r²SCAN": 0.97, "PBEsol": 0.97, "RPBE": 0.83}, {"member": "Ag in place of Al, with one Al vacancy", "PBEsol": 1.14, "RPBE": 1.14}, {"member": "Sn in place of Al, with one Al vacancy", "r²SCAN": 2.18, "PBEsol": 2.06}, {"member": "Ta in place of Al, with one Al vacancy", "r²SCAN": 3.09, "PBEsol": 3.01, "RPBE": 2.77}, {"member": "W in place of Al, with one Al vacancy", "note": "For W in place of Al, with one Al vacancy, at the boundary: the final single point at its highest point along [001] is magnetic, which lowers it by 0.10 eV in r²SCAN, and it wasn't relaxed in that state.", "r²SCAN": 2.45, "PBEsol": 2.48, "RPBE": 2.23}, {"member": "the Ir vacancy", "r²SCAN": 2.84, "PBEsol": 2.7, "RPBE": 2.47}]}, {"quantity": "segregation energy of the lowest state, in eV (negative where it's bound)"}, {"quantity": "migration barrier in the easiest direction less the perfect crystal's, in eV", "methods_and_checks": [{"for": ["Mg in place of Al, with one Al vacancy", "the Al vacancy", "Si in place of Al, with one Al vacancy", "P in place of Al, with one Al vacancy", "S in place of Al, with one Al vacancy", "S in place of Ir, with one Ir vacancy", "Cl in place of Al, with one Al vacancy", "Cl in place of Ir, with one Ir vacancy", "Ti in place of Al, with one Al vacancy", "Ni in place of Al, with one Al vacancy", "Cu in place of Al, with one Al vacancy", "Zn in place of Al, with one Al vacancy", "Ge in place of Al, with one Al vacancy", "Zr in place of Al, with one Al vacancy", "Nb in place of Al, with one Al vacancy", "Mo in place of Al, with one Al vacancy", "Ru in place of Al, with one Al vacancy", "Ag in place of Al, with one Al vacancy", "Sn in place of Al, with one Al vacancy", "Ta in place of Al, with one Al vacancy", "W in place of Al, with one Al vacancy", "the Ir vacancy"], "about": "r²SCAN forms and saddles in the DFT code, from a learned potential's search, with the other methods as single points on those structures, scaled to their own lattices. They're at 0 K, with one defect in a small periodic cell. Each migration barrier counts from the lowest state in its own cell, so a boundary that binds the mover can have a higher one than the crystal and still carry more. A migration barrier leaves out the cost of forming the defect. Antisites weren't sought beside a guest, while one of the host's own defects stands for any small group that was found with that atom less or more. Too few measurements could be compared to pass or fail our migration barriers in conducting compounds. The mean error of r²SCAN was 1.56 eV for 3 loosely measured activation energies of guests in films of TiN (205% of their size, with all of ours too high). Such measurements disagree widely, and a film may have open gaps between its grains."}, {"for": ["Cr in place of Al, with one Al vacancy", "Mn in place of Al, with one Al vacancy", "Co in place of Al, with one Al vacancy"], "about": "r²SCAN forms and saddles in the DFT code, from a learned potential's search, with the other methods as single points on those structures, scaled to their own lattices. They're at 0 K, with one defect in a small periodic cell. Each migration barrier counts from the lowest state in its own cell, so a boundary that binds the mover can have a higher one than the crystal and still carry more. A migration barrier leaves out the cost of forming the defect. Antisites weren't sought beside a guest, while one of the host's own defects stands for any small group that was found with that atom less or more. Too few measurements could be compared to pass or fail our migration barriers in conducting compounds. The mean error of r²SCAN was 1.56 eV for 3 loosely measured activation energies of guests in films of TiN (205% of their size, with all of ours too high). Such measurements disagree widely, and a film may have open gaps between its grains."}]}, {"quantity": "activation energy of that mover's dilute flux in the easiest direction less the perfect crystal's, in eV (with the segregation energy counted)", "methods_and_checks": [{"for": ["Mg in place of Al, with one Al vacancy", "S in place of Al, with one Al vacancy", "S in place of Ir, with one Ir vacancy", "Cl in place of Al, with one Al vacancy", "Cl in place of Ir, with one Ir vacancy", "Ni in place of Al, with one Al vacancy", "Cu in place of Al, with one Al vacancy", "Zn in place of Al, with one Al vacancy", "Ru in place of Al, with one Al vacancy", "Ag in place of Al, with one Al vacancy", "the Ir vacancy"], "about": "r²SCAN forms and saddles in the DFT code, from a learned potential's search, with the other methods as single points on those structures, scaled to their own lattices. They're at 0 K, with one defect in a small periodic cell. Each migration barrier counts from the lowest state in its own cell, so a boundary that binds the mover can have a higher one than the crystal and still carry more. A migration barrier leaves out the cost of forming the defect. Antisites weren't sought beside a guest, while one of the host's own defects stands for any small group that was found with that atom less or more. Too few measurements could be compared to pass or fail our migration barriers in conducting compounds. The mean error of r²SCAN was 1.56 eV for 3 loosely measured activation energies of guests in films of TiN (205% of their size, with all of ours too high). Such measurements disagree widely, and a film may have open gaps between its grains. The perfect crystal's energy, from which a segregation energy counts, is corrected to a cell of 432 sites, by r²SCAN's change there, in every method. "}, {"for": ["the Al vacancy", "Si in place of Al, with one Al vacancy", "P in place of Al, with one Al vacancy", "Ti in place of Al, with one Al vacancy", "Ge in place of Al, with one Al vacancy", "Zr in place of Al, with one Al vacancy", "Nb in place of Al, with one Al vacancy", "Mo in place of Al, with one Al vacancy", "Sn in place of Al, with one Al vacancy", "Ta in place of Al, with one Al vacancy", "W in place of Al, with one Al vacancy"], "about": "r²SCAN forms and saddles in the DFT code, from a learned potential's search, with the other methods as single points on those structures, scaled to their own lattices. They're at 0 K, with one defect in a small periodic cell. Each migration barrier counts from the lowest state in its own cell, so a boundary that binds the mover can have a higher one than the crystal and still carry more. A migration barrier leaves out the cost of forming the defect. Antisites weren't sought beside a guest, while one of the host's own defects stands for any small group that was found with that atom less or more. Too few measurements could be compared to pass or fail our migration barriers in conducting compounds. The mean error of r²SCAN was 1.56 eV for 3 loosely measured activation energies of guests in films of TiN (205% of their size, with all of ours too high). Such measurements disagree widely, and a film may have open gaps between its grains. "}, {"for": ["Cr in place of Al, with one Al vacancy", "Mn in place of Al, with one Al vacancy", "Co in place of Al, with one Al vacancy"], "about": "r²SCAN forms and saddles in the DFT code, from a learned potential's search, with the other methods as single points on those structures, scaled to their own lattices. They're at 0 K, with one defect in a small periodic cell. Each migration barrier counts from the lowest state in its own cell, so a boundary that binds the mover can have a higher one than the crystal and still carry more. A migration barrier leaves out the cost of forming the defect. Antisites weren't sought beside a guest, while one of the host's own defects stands for any small group that was found with that atom less or more. Too few measurements could be compared to pass or fail our migration barriers in conducting compounds. The mean error of r²SCAN was 1.56 eV for 3 loosely measured activation energies of guests in films of TiN (205% of their size, with all of ours too high). Such measurements disagree widely, and a film may have open gaps between its grains. The perfect crystal's energy, from which a segregation energy counts, is corrected to a cell of 432 sites, by r²SCAN's change there, in every method. "}]}]}